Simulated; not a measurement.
{"material": "Cmc2₁ K₂Se₃(110) on R-3m Bi₂Te₃(0001)", "family": "junctions of semiconductors and insulators", "design": {"substrate": "Bi2Te3", "film": "K2Se3", "fit": 1}, "method": "One abrupt interface between two stoichiometric slabs in vacuum, at 0 K, with the film strained to the substrate. Indices are on the axes of each space group's standard setting. Each crystal was relaxed beforehand in r²SCAN+rVV10 in VASP. The learned potential PET-MAD ranked its faces and endings, and with D3 chose the arrangement, and but for magnetic metals and some other magnets set the film's thinning and inner displacements and each slab's far face, which DFT holds as they are. r²SCAN+rVV10 in our DFT code (PAW, 480 eV, dipole correction) relaxed up to 6 Å on each side of the interface, and the same atoms of each slab alone, for up to three pairs of endings. The values are those of the pair with the highest work of separation less the cost of its two cuts, which is the potential's less what the bare slabs gain in DFT. Band edges are those of the unstrained bulk crystals in HSE06, plus any spin–orbit shift, lined up by the atoms' potentials in each slab's middle, and followed to the interface along any field there. The spin–orbit shifts of Bi₂Te₃ are HSE06's own, on that build. They're how far the whole zone's edges move, against the mean potential, when the coupling is turned on. The spin–orbit shifts of K₂Se₃ are from r²SCAN in VASP.", "check_against_measurements": {"summary": "The valence offsets were compared with published measurements on 103 pairs, whatever face was measured, and the conduction offsets on 40, many of them derived from measured gaps. They were 0.91 and 0.93 eV off (root mean square). Half of the valence offsets were within 0.38 eV, but 19 missed by over 1 eV, and the worst by 3.9 eV. Sorted afterwards, those with a face that is said to be made neutral by a partly filled plane, or with a warning of a field, did no better than predicting no change, and those with a gap of over 6 eV were about 1.2 eV off. The work and the dipole are unchecked. About a fifth of the library was added after this comparison: most of its magnets, ordered alloys and semimetals, every crystal of over 24 atoms, and those with Pr, Nd or a noble gas.", "properties": {"valence offset": {"bar": "missed, with a mean error in a change of 0.92 eV, against a bar of 0.35 and 1.76 for predicting no change", "least_change_taken_as_resolved": "0.95 eV"}, "conduction offset": {"bar": "missed, with a mean error in a change of 0.70 eV, against a bar of 0.35 and 1.42 for predicting no change", "least_change_taken_as_resolved": "0.95 eV"}}}, "known_limit": "Our DFT code often warns that a k-mesh, which is shifted off Γ, lacks the crystal's symmetry. For 107 bulk crystals with that warning, the HSE06 gaps were within 0.1 eV of VASP's. Its effect on the slabs is untested.", "warnings": ["Nothing tests how far the two crystals would react in time, or whether this interface could be grown. Other faces, endings or oxygen contents can give very different values."], "caution": "Some of these results are doubtful; see the notes after them.", "substrate": {"formula": "Bi2Te3", "space_group": "R-3m", "lattice_lengths_A": [4.393, 4.393, 31.582], "face": "(0001)", "cells_in_the_ending": 1, "outer_planes_before_relaxing": "Te, Bi at 1.7 Å", "on_the_relaxed_bare_face": "each element's outermost atom lies at a depth of 0.0 Å for Te and 1.7 Å for Bi", "hse06_gap_eV": 0.08, "r2scan_rvv10_gap_without_spin_orbit_coupling_eV": 0.72, "spin_orbit_coupling_included": true, "bare_ionisation_energy_eV": 5.3, "bare_electron_affinity_eV": 5.21}, "film": {"formula": "K2Se3", "space_group": "Cmc2_1", "lattice_lengths_A": [7.626, 10.361, 7.578], "face": "(110)", "cells_in_the_ending": 1, "outer_planes_before_relaxing": "KSe, Se at 1.3 Å, KSe at 2.0 Å", "on_the_relaxed_bare_face": "each element's outermost atom lies at a depth of 0.0 Å for Se and 0.2 Å for K", "note": "The lattice lengths are the unstrained crystal's, and the bare levels the strained film's.", "hse06_gap_eV": 1.48, "r2scan_rvv10_gap_without_spin_orbit_coupling_eV": 0.92, "spin_orbit_coupling_included": true, "bare_ionisation_energy_eV": 4.69, "bare_electron_affinity_eV": 3.21}, "fit": "2 cells of K₂Se₃(110) on 6 of Bi₂Te₃(0001), with [001] along [10-10], in 100.3 Å² and 170 atoms; the film is strained by +2.5% and +0.4% in the plane and −1.0% along its normal", "values": {"valence_offset_eV": 0.14, "conduction_offset_eV": 1.54, "work_of_separation_J_per_m2": 0.22, "shortest_distance_across_A": 3.43, "interface_dipole_eV": -0.46, "alignment": "a broken gap (type III), with the lower conduction edge in Bi₂Te₃ and the higher valence edge in K₂Se₃"}, "standard_errors": {}, "definitions": {"valence_offset_eV": "The film's valence edge less the substrate's.", "conduction_offset_eV": "The film's conduction edge less the substrate's.", "work_of_separation_J_per_m2": "The energy to part the interface into two relaxed slabs, with the film still strained.", "shortest_distance_across_A": "The shortest distance between an atom of the substrate and one of the film.", "interface_dipole_eV": "How far joining raises the film's levels against the substrate's, from where a common vacuum level puts them."}, "search": ["the learned potential PET-MAD, with D3's dispersion, relaxed 32 placings, and has a work of separation of 0.25 J/m² for this one", "Bi₂Te₃ ends, before relaxing and in one cell of its face, in Te, Bi at 1.7 Å", "K₂Se₃ ends, before relaxing and in one cell of its face, in KSe, Se at 1.3 Å, KSe at 2.0 Å"], "other_endings": [], "bonding": "shortest distance across 3.43 Å (Se–Te, the film's atom first); contacts within 1.17 times their covalent radii and 0.7 Å of both atoms' shortest: K–Te 4.0 per nm² at 3.50–3.97 Å", "structure": {"cell_A": [[0.0, 7.609, 0.0], [-13.18, 0.0, 0.0], [0.0, 0.0, 69.12]], "symbols": "Te Bi Te Bi Te Te Bi Te Bi Te Te Bi Te Bi Te Te Bi Te Bi Te Te Bi Te Bi Te Te Bi Te Bi Te Te Bi Te Bi Te Te Bi Te Bi Te Te Bi Te Bi Te Te Bi Te Bi Te Te Bi Te Bi Te Te Bi Te Bi Te Te Bi Te Bi Te Te Bi Te Bi Te Te Bi Te Bi Te Te Bi Te Bi Te Te Bi Te Bi Te Te Bi Te Bi Te K Se Se K Se Se K Se Se K K Se Se K Se Se K Se Se K K Se Se K Se Se K Se Se K K Se Se K Se Se K Se Se K K Se Se K Se Se K Se Se K K Se Se K Se Se K Se Se K K Se Se K Se Se K Se Se K K Se Se K Se Se K Se Se K", "substrate_atoms": 90, "positions_from_the_learned_potential_A": [[-8.78, 0.0, 7.17], [-6.58, 1.27, 8.88], [-8.78, 2.54, 10.94], [-8.79, 0.0, 12.98], [-6.59, 1.27, 14.7], [-8.79, 2.54, 17.71], [-6.59, 3.8, 19.43], [-6.59, 1.27, 21.47], [-8.79, 2.54, 23.51], [-6.59, 3.8, 25.23], [-6.59, 1.27, 28.24], [-8.79, 2.54, 29.96], [-8.78, 0.04, 31.96], [-6.61, 1.27, 34.06], [-8.81, 2.6, 35.75], [-10.98, 3.81, 7.17], [-8.78, 5.08, 8.88], [-10.98, 6.34, 10.94], [-10.98, 3.8, 12.98], [-8.79, 5.07, 14.7], [-10.98, 6.34, 17.71], [-8.79, 7.61, 19.43], [-8.79, 5.07, 21.47], [-10.98, 6.34, 23.51], [-8.79, 7.61, 25.23], [-8.79, 5.07, 28.24], [-10.98, 6.34, 29.96], [-10.99, 3.81, 31.99], [-8.8, 5.02, 33.99], [-10.98, 6.32, 35.7], [-4.39, 0.0, 7.17], [-2.19, 1.27, 8.88], [-4.39, 2.54, 10.94], [-4.39, 0.0, 12.98], [-2.2, 1.27, 14.7], [-4.39, 2.54, 17.71], [-2.2, 3.8, 19.43], [-2.2, 1.27, 21.47], [-4.39, 2.54, 23.51], [-2.2, 3.8, 25.23], [-2.2, 1.27, 28.24], [-4.39, 2.54, 29.96], [-4.39, 7.61, 32.03], [-2.19, 1.25, 34.11], [-4.42, 2.53, 35.79], [-6.58, 3.81, 7.17], [-4.39, 5.08, 8.88], [-6.59, 6.34, 10.94], [-6.59, 3.8, 12.98], [-4.39, 5.07, 14.7], [-6.59, 6.34, 17.71], [-4.39, 7.61, 19.43], [-4.39, 5.07, 21.47], [-6.59, 6.34, 23.51], [-4.39, 7.61, 25.23], [-4.39, 5.07, 28.24], [-6.59, 6.34, 29.96], [-6.58, 3.81, 32.01], [-4.4, 5.06, 34.06], [-6.62, 6.32, 35.74], [-13.17, 0.0, 7.17], [-10.98, 1.27, 8.88], [-13.18, 2.54, 10.94], [-13.18, 0.0, 12.98], [-10.98, 1.27, 14.7], [-13.18, 2.54, 17.71], [-10.98, 3.8, 19.43], [-10.98, 1.27, 21.47], [-13.18, 2.54, 23.51], [-10.98, 3.8, 25.23], [-10.98, 1.27, 28.24], [-0.0, 2.54, 29.96], [-0.01, 7.61, 32.02], [-10.98, 1.29, 34.03], [-13.14, 2.53, 35.79], [-2.19, 3.81, 7.17], [-13.17, 5.08, 8.88], [-2.19, 6.34, 10.94], [-2.2, 3.8, 12.98], [-0.0, 5.07, 14.7], [-2.2, 6.34, 17.71], [-0.0, 7.61, 19.43], [-0.0, 5.07, 21.47], [-2.2, 6.34, 23.51], [-0.0, 7.61, 25.23], [-13.18, 5.07, 28.24], [-2.2, 6.34, 29.96], [-2.21, 3.78, 32.02], [-0.02, 5.05, 34.05], [-2.18, 6.3, 35.8], [-4.87, 4.0, 61.72], [-1.62, 4.58, 61.95], [-0.42, 6.18, 60.68], [-1.23, 2.01, 59.88], [-4.58, 1.18, 59.92], [-12.83, 5.0, 58.75], [-3.0, 5.93, 58.75], [-3.96, 2.56, 58.07], [-2.38, 1.2, 56.87], [-12.29, 0.03, 56.78], [-0.54, 3.84, 55.77], [-3.87, 5.0, 55.68], [-2.3, 6.39, 54.51], [-3.26, 2.17, 53.83], [-0.04, 1.19, 53.75], [-1.57, 4.99, 52.71], [-4.94, 5.98, 52.64], [-12.49, 2.6, 51.95], [-4.34, 1.2, 50.79], [-1.07, 0.03, 50.7], [-2.5, 3.84, 49.68], [-12.41, 5.0, 49.6], [-4.26, 6.39, 48.43], [-5.22, 2.17, 47.75], [-2.0, 1.19, 47.67], [-3.53, 4.99, 46.63], [-0.31, 5.98, 46.55], [-1.27, 2.6, 45.87], [-12.89, 1.2, 44.7], [-3.03, 0.03, 44.62], [-4.49, 3.86, 43.6], [-1.18, 5.01, 43.5], [-12.79, 6.36, 42.29], [-0.59, 2.14, 41.65], [-3.94, 1.2, 41.7], [-5.55, 4.97, 40.48], [-2.3, 5.81, 40.42], [-3.22, 2.48, 39.83], [-1.92, 0.96, 38.59], [-5.14, 0.15, 38.62], [-11.46, 4.0, 61.72], [-8.21, 4.58, 61.95], [-7.01, 6.18, 60.68], [-7.82, 2.01, 59.88], [-11.17, 1.18, 59.92], [-6.24, 5.0, 58.75], [-9.59, 5.93, 58.75], [-10.55, 2.56, 58.07], [-8.97, 1.2, 56.87], [-5.7, 0.03, 56.78], [-7.13, 3.84, 55.77], [-10.46, 5.0, 55.68], [-8.89, 6.39, 54.51], [-9.85, 2.17, 53.83], [-6.63, 1.19, 53.75], [-8.16, 4.99, 52.71], [-11.53, 5.98, 52.64], [-5.9, 2.6, 51.95], [-10.93, 1.2, 50.79], [-7.66, 0.03, 50.7], [-9.09, 3.84, 49.68], [-5.82, 5.0, 49.6], [-10.85, 6.39, 48.43], [-11.81, 2.17, 47.75], [-8.59, 1.19, 47.67], [-10.12, 4.99, 46.63], [-6.9, 5.98, 46.55], [-7.86, 2.6, 45.87], [-6.3, 1.2, 44.7], [-9.62, 0.03, 44.62], [-11.08, 3.85, 43.6], [-7.78, 4.98, 43.5], [-6.22, 6.36, 42.31], [-7.15, 2.08, 41.63], [-10.52, 1.22, 41.63], [-12.18, 4.99, 40.44], [-8.91, 5.66, 40.43], [-9.7, 2.32, 39.69], [-8.39, 0.67, 38.62], [-11.88, 0.2, 38.68]], "relaxed_positions_A": [[-8.78, 0.0, 7.17], [-6.58, 1.27, 8.88], [-8.78, 2.54, 10.94], [-8.79, 0.0, 12.98], [-6.59, 1.27, 14.7], [-8.79, 2.54, 17.71], [-6.59, 3.8, 19.43], [-6.59, 1.27, 21.47], [-8.79, 2.54, 23.51], [-6.59, 3.8, 25.23], [-6.59, 1.27, 28.24], [-8.79, 2.54, 29.96], [-8.78, 0.03, 31.96], [-6.61, 1.28, 34.07], [-8.8, 2.58, 35.77], [-10.98, 3.81, 7.17], [-8.78, 5.08, 8.88], [-10.98, 6.34, 10.94], [-10.98, 3.8, 12.98], [-8.79, 5.07, 14.7], [-10.98, 6.34, 17.71], [-8.79, 7.61, 19.43], [-8.79, 5.07, 21.47], [-10.98, 6.34, 23.51], [-8.79, 7.61, 25.23], [-8.79, 5.07, 28.24], [-10.98, 6.34, 29.96], [-10.99, 3.81, 31.99], [-8.8, 5.02, 33.99], [-10.97, 6.31, 35.7], [-4.39, 0.0, 7.17], [-2.19, 1.27, 8.88], [-4.39, 2.54, 10.94], [-4.39, 0.0, 12.98], [-2.2, 1.27, 14.7], [-4.39, 2.54, 17.71], [-2.2, 3.8, 19.43], [-2.2, 1.27, 21.47], [-4.39, 2.54, 23.51], [-2.2, 3.8, 25.23], [-2.2, 1.27, 28.24], [-4.39, 2.54, 29.96], [-4.39, 7.61, 32.04], [-2.19, 1.25, 34.1], [-4.4, 2.52, 35.78], [-6.58, 3.81, 7.17], [-4.39, 5.08, 8.88], [-6.59, 6.34, 10.94], [-6.59, 3.8, 12.98], [-4.39, 5.07, 14.7], [-6.59, 6.34, 17.71], [-4.39, 7.61, 19.43], [-4.39, 5.07, 21.47], [-6.59, 6.34, 23.51], [-4.39, 7.61, 25.23], [-4.39, 5.07, 28.24], [-6.59, 6.34, 29.96], [-6.57, 3.81, 32.01], [-4.39, 5.06, 34.06], [-6.62, 6.31, 35.74], [-13.17, 0.0, 7.17], [-10.98, 1.27, 8.88], [-13.18, 2.54, 10.94], [-13.18, 0.0, 12.98], [-10.98, 1.27, 14.7], [-13.18, 2.54, 17.71], [-10.98, 3.8, 19.43], [-10.98, 1.27, 21.47], [-13.18, 2.54, 23.51], [-10.98, 3.8, 25.23], [-10.98, 1.27, 28.24], [0.0, 2.54, 29.96], [-0.01, 7.61, 32.01], [-10.98, 1.29, 34.04], [-13.15, 2.53, 35.78], [-2.19, 3.81, 7.17], [-13.17, 5.08, 8.88], [-2.19, 6.34, 10.94], [-2.2, 3.8, 12.98], [0.0, 5.07, 14.7], [-2.2, 6.34, 17.71], [0.0, 7.61, 19.43], [0.0, 5.07, 21.47], [-2.2, 6.34, 23.51], [0.0, 7.61, 25.23], [-13.18, 5.07, 28.24], [-2.2, 6.34, 29.96], [-2.21, 3.78, 32.01], [-0.01, 5.05, 34.04], [-2.18, 6.31, 35.8], [-4.82, 3.97, 61.71], [-1.57, 4.55, 61.93], [-0.38, 6.15, 60.66], [-1.19, 1.98, 59.86], [-4.54, 1.16, 59.9], [-12.79, 4.97, 58.73], [-2.96, 5.9, 58.73], [-3.91, 2.54, 58.05], [-2.33, 1.17, 56.85], [-12.24, 0.01, 56.76], [-0.5, 3.81, 55.75], [-3.82, 4.97, 55.66], [-2.25, 6.37, 54.49], [-3.21, 2.14, 53.81], [0.01, 1.16, 53.74], [-1.53, 4.96, 52.69], [-4.9, 5.95, 52.62], [-12.44, 2.57, 51.94], [-4.29, 1.17, 50.77], [-1.02, 0.01, 50.68], [-2.46, 3.81, 49.67], [-12.37, 4.97, 49.58], [-4.21, 6.37, 48.41], [-5.17, 2.14, 47.73], [-1.95, 1.16, 47.65], [-3.49, 4.96, 46.61], [-0.27, 5.95, 46.54], [-1.22, 2.57, 45.85], [-12.84, 1.17, 44.69], [-2.98, 0.01, 44.6], [-4.48, 3.85, 43.59], [-1.18, 4.98, 43.47], [-12.8, 6.36, 42.27], [-0.59, 2.14, 41.64], [-3.93, 1.18, 41.68], [-5.55, 4.94, 40.47], [-2.3, 5.82, 40.44], [-3.25, 2.49, 39.82], [-1.94, 0.96, 38.57], [-5.16, 0.15, 38.68], [-11.41, 3.97, 61.71], [-8.16, 4.55, 61.93], [-6.97, 6.15, 60.66], [-7.78, 1.98, 59.86], [-11.13, 1.16, 59.9], [-6.2, 4.97, 58.73], [-9.55, 5.9, 58.73], [-10.5, 2.54, 58.05], [-8.92, 1.17, 56.85], [-5.65, 0.01, 56.76], [-7.09, 3.81, 55.75], [-10.41, 4.97, 55.66], [-8.84, 6.37, 54.49], [-9.8, 2.14, 53.81], [-6.58, 1.16, 53.74], [-8.12, 4.96, 52.69], [-11.49, 5.95, 52.62], [-5.85, 2.57, 51.94], [-10.88, 1.17, 50.77], [-7.61, 0.01, 50.68], [-9.05, 3.81, 49.67], [-5.78, 4.97, 49.58], [-10.8, 6.37, 48.41], [-11.76, 2.14, 47.73], [-8.54, 1.16, 47.65], [-10.08, 4.96, 46.61], [-6.86, 5.95, 46.54], [-7.81, 2.57, 45.85], [-6.25, 1.17, 44.69], [-9.57, 0.01, 44.6], [-11.08, 3.85, 43.58], [-7.77, 4.95, 43.48], [-6.23, 6.35, 42.29], [-7.15, 2.09, 41.63], [-10.5, 1.19, 41.61], [-12.18, 4.95, 40.43], [-8.91, 5.67, 40.45], [-9.72, 2.33, 39.68], [-8.41, 0.67, 38.58], [-11.9, 0.18, 38.73]], "largest_force_eV_per_A": 0.028}, "notes_on_the_results": {"warnings": ["Spin–orbit coupling may close or invert Bi₂Te₃'s gap, so its edges may be out by a few tenths of an eV.", "The gap is broken only by edges that were corrected afterwards, with no charge allowed to follow.", "The comparison with measurements had no search of the whole zone, and took every spin–orbit shift from r²SCAN, so it doesn't test how the edges of Bi₂Te₃ are found here."]}, "run_times": ["structure search with the learned potential PET-MAD and D3 (170 atoms): 257 s on 16 vCPUs (AMD EPYC).", "r²SCAN+rVV10 potentials and edges of a bulk crystal in our DFT code, 2 runs (5 to 10 atoms): 7 to 14 s each on 16 vCPUs (AMD EPYC).", "HSE06 band edges of a bulk crystal in our DFT code, 2 runs (5 to 10 atoms): 10 to 18 s each on 16 vCPUs (AMD EPYC).", "r²SCAN+rVV10 relaxation of a slab in our DFT code, 3 runs (80 to 170 atoms): 95 to 1,132 s each on 16 vCPUs (Intel Xeon).", "r²SCAN+rVV10 single point of a slab in our DFT code, 3 runs (80 to 170 atoms): 89 to 931 s each on 16 vCPUs (AMD EPYC, Intel Xeon).", "HSE06 band edges of Bi₂Te₃, at listed points and over the zone, in our DFT code (5 atoms): 14 s on 16 vCPUs (AMD EPYC).", "HSE06 band edges of Bi₂Te₃ over the zone, without and with spin–orbit coupling, each started from r²SCAN, in our DFT code (5 atoms): 174 s on 16 vCPUs (Intel Xeon).", "HSE06 band edges of K₂Se₃, at listed points and over the zone, in our DFT code (10 atoms): 20 s on 16 vCPUs (AMD EPYC)."]}